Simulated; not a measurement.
{"formula": "La2GeMoO8", "space_group": "I-4", "property": "Raman spectrum", "method": {"name": "harmonic modes at Γ, from force constants, Born charges and Raman tensors by perturbation theory in r²SCAN, with Placzek's formula for a powder's areas at 532 nm and 300 K, off resonance", "program": "The DFT code, with our own scripts for the modes, their symmetries and their areas", "known_error": "In our tests on 40 insulators, half of 110 measured Raman lines were met within 1.4%, and nine in ten within 7%; the line of largest area was the one that is measured strongest in 8 of 10 crystals (whose spectra we took from memory), and no efficiency was set against a measured one."}, "notes": ["Strongest means of largest area. Widths aren't calculated, and a narrow line may stand taller.", "Only a few kinds of bond are examined in naming a mode's motion, so it may also stretch others.", "Polar modes are given at their transverse frequencies, with only the Raman area that is scattered within about 15 cm⁻¹ of those. Their longitudinal and oblique waves scatter at other frequencies, and are left out of the lines, the total and the shares.", "Stability away from Γ wasn't calculated.", "The remaining notes are on the crystal's structure and ground state.", "The gap in r²SCAN is typically 20 to 30% too narrow, by our tests."], "caution": "Some of these results are doubtful; see the notes after them.", "structure": {"cell": {"a": 5.292, "c": 11.701}, "sites": [["La", "2a", 0, 0, 0], ["La", "2c", 0, 0.5, 0.25], ["Ge", "2b", 0, 0, 0.5], ["Mo", "2d", 0, 0.5, 0.75], ["O", "8g", 0.14, 0.2511, 0.8292], ["O", "8g", 0.1505, 0.7625, 0.4162]], "relaxed_in": "r²SCAN", "starting_structure": "a guess, made by putting other elements into another crystal's structure, and relaxing or resizing it with learned potentials"}, "values": {"lines_allowed_by_symmetry": 24, "strongest_line_cm-1": 901, "strongest_line_percent_of_area": 45, "strongest_line_efficiency_1e-9_per_cm_per_sr": 700, "total_efficiency_1e-9_per_cm_per_sr": 1500, "lines": [{"frequency_cm-1": 76, "symmetry": "B", "area_percent_of_strongest": 7, "kinetic_energy_and_motion": "Mo 50%, O 22%, La 20%"}, {"frequency_cm-1": 110, "symmetry": "E", "area_percent_of_strongest": 8, "kinetic_energy_and_motion": "La 56%, O 25%"}, {"frequency_cm-1": 131, "symmetry": "E", "area_percent_of_strongest": 3, "kinetic_energy_and_motion": "O 61%, La 37%"}, {"frequency_cm-1": 158, "symmetry": "E", "area_percent_of_strongest": 4, "kinetic_energy_and_motion": "O 36%, La 30%, Mo 29%"}, {"frequency_cm-1": 165, "symmetry": "B", "area_percent_of_strongest": 1, "kinetic_energy_and_motion": "La 43%, Ge 30%, O 25%"}, {"frequency_cm-1": 178, "symmetry": "B", "area_percent_of_strongest": "<1", "kinetic_energy_and_motion": "La 82%"}, {"frequency_cm-1": 207, "symmetry": "E", "area_percent_of_strongest": "<1", "kinetic_energy_and_motion": "O 46%, Ge 26%, La 25%"}, {"frequency_cm-1": 218, "symmetry": "A", "area_percent_of_strongest": 6, "kinetic_energy_and_motion": "O 100%"}, {"frequency_cm-1": 258, "symmetry": "A", "area_percent_of_strongest": 6, "kinetic_energy_and_motion": "O 100%"}, {"frequency_cm-1": 265, "symmetry": "B", "area_percent_of_strongest": "<1", "kinetic_energy_and_motion": "O 76%, Ge 19%"}, {"frequency_cm-1": 279, "symmetry": "E", "area_percent_of_strongest": 6, "kinetic_energy_and_motion": "O 80%"}, {"frequency_cm-1": 320, "symmetry": "A", "area_percent_of_strongest": 18, "kinetic_energy_and_motion": "O 100%; bends GeO₄ groups"}, {"frequency_cm-1": 336, "symmetry": "E", "area_percent_of_strongest": 4, "kinetic_energy_and_motion": "O 76%, Ge 20%; bends GeO₄ groups"}, {"frequency_cm-1": 339, "symmetry": "B", "area_percent_of_strongest": 19, "kinetic_energy_and_motion": "O 97%; bends GeO₄ groups"}, {"frequency_cm-1": 403, "symmetry": "E", "area_percent_of_strongest": 8, "kinetic_energy_and_motion": "O 93%; bends MoO₄ groups"}, {"frequency_cm-1": 406, "symmetry": "B", "area_percent_of_strongest": 3, "kinetic_energy_and_motion": "O 86%; bends GeO₄ groups"}, {"frequency_cm-1": 425, "symmetry": "B", "area_percent_of_strongest": 5, "kinetic_energy_and_motion": "O 97%; bends MoO₄ groups"}, {"frequency_cm-1": 465, "symmetry": "A", "area_percent_of_strongest": 7, "kinetic_energy_and_motion": "O 100%; stretches La–O"}, {"frequency_cm-1": 638, "symmetry": "B", "area_percent_of_strongest": "<1", "kinetic_energy_and_motion": "O 85%; stretches Ge–O antisymmetrically"}, {"frequency_cm-1": 648, "symmetry": "E", "area_percent_of_strongest": 1, "kinetic_energy_and_motion": "O 83%, Ge 17%; stretches Ge–O antisymmetrically"}, {"frequency_cm-1": 722, "symmetry": "A", "area_percent_of_strongest": 2, "kinetic_energy_and_motion": "O 100%; stretches Ge–O symmetrically"}, {"frequency_cm-1": 780, "symmetry": "E", "area_percent_of_strongest": 7, "kinetic_energy_and_motion": "O 78%, Mo 21%; stretches Mo–O antisymmetrically"}, {"frequency_cm-1": 805, "symmetry": "B", "area_percent_of_strongest": 5, "kinetic_energy_and_motion": "O 80%, Mo 19%; stretches Mo–O antisymmetrically"}, {"frequency_cm-1": 901, "symmetry": "A", "area_percent_of_strongest": 100, "kinetic_energy_and_motion": "O 100%; stretches Mo–O symmetrically"}], "optical_modes_by_where_symmetry_allows_them": {"Raman": "6A", "Raman and infrared": "9B + 9E"}, "mean_electronic_permittivity": 4.29}, "ground_state": {"method": "r²SCAN", "program": "dft", "energy_above_hull_meV_per_atom": 0, "magnetic_order": "none"}, "notes_on_the_results": {"notes": ["In the vibration at 901 cm⁻¹, with the largest move of an atom taken as 0.1 Å, the first-order changes of length include +0.10 Å for Mo–O (1.77 Å long) and −0.07 to 0.00 Å for La–O (2.50 to 2.52 Å long).", "For the three strongest lines, the sites with at least 15% of the kinetic energy are: O1 (100%) in the A line at 901 cm⁻¹; O2 (62%) and O1 (35%) in the B line at 339 cm⁻¹; O2 (62%) and O1 (38%) in the A line at 320 cm⁻¹. An element's sites are numbered in the structure's order.", "With a least direct gap of only 2.98 eV in r²SCAN, the Raman strengths are rough, and in our test a gap of 1.2 eV gave ZnO the wrong strongest line. They grow fast as a gap narrows, so any error in the gap shows in them, and a laser of 2.33 eV that is near the real gap, or above it, gives other strengths, by resonance."]}, "run_times": {"this_property": ["r²SCAN DFPT Γ-point phonons, permittivity and Born charges with their ground state (12 atoms, 5×5×5 k-mesh, further k-points of its own for the field's response): 31 s on 16 vCPUs (AMD EPYC).", "r²SCAN DFPT Raman tensors and χ⁽²⁾ with their ground state (12 atoms, 5×5×5 k-mesh, further k-points of its own for the field's response): 24 s on 16 vCPUs (AMD EPYC).", "Together these used 15 vCPU-minutes."]}}